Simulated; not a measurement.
{"material": "I4/mmm TiAl₃(101) on P4₂/mnm CoF₂(101)", "family": "metals on semiconductors and insulators", "design": {"substrate": "CoF2", "film": "TiAl3", "fit": 1}, "method": "One abrupt interface between two stoichiometric slabs in vacuum, at 0 K, with the film strained to the substrate. Indices are on the axes of each space group's standard setting. Each crystal was relaxed beforehand in r²SCAN+rVV10 in VASP. The learned potential PET-MAD ranked its faces and endings, and with D3 chose the arrangement, and but for magnetic metals and some other magnets set the film's thinning and inner displacements and each slab's far face, which DFT holds as they are. r²SCAN+rVV10 in our DFT code (PAW, 480 eV, dipole correction) relaxed up to 6 Å on each side of the interface, and the same atoms of each slab alone, for up to three pairs of endings. The values are those of the pair with the highest work of separation less the cost of its two cuts, which is the potential's less what the bare slabs gain in DFT. Band edges are those of the unstrained bulk crystals in HSE06, plus any spin–orbit shift from r²SCAN in VASP, lined up by the atoms' potentials in each slab's middle, and followed to the interface along any field there.", "check_against_measurements": {"summary": "The barriers were compared with published measurements on 249 pairs, whatever face was measured and with a pair's two barriers related by its measured gap, and were 0.45 eV off for electrons and 0.53 for holes (root mean square), with the largest misses on wide gaps. Their differences between two substrates under one metal beat predicting none, though for electrons only narrowly without the gaps of over 5 eV, but those between two metals on one substrate didn't: they were 0.44 eV off against 0.38, though 70% of those measured at 0.2 eV or more had the right sign. The works were compared with those of 62 pairs, mostly from liquid drops on ceramics or glass and then raised by 28% (the median by which the solid metals' calculated surface energies exceed their liquids' measured surface tensions), and were 0.76 J/m² too high on average, most of all on nitrides, SiC and diamond, and their differences were worse than predicting none (1.04 against 0.54 J/m²). The dipole is unchecked. Where two metals' barriers were calculated to differ by 0.65 eV or more, the measured difference was typically a third of that, so a ranking of metals is the calculation's, and may not hold in real contacts. The 25 electron barriers that were calculated at 0.6 eV or less, with 1.5 eV or more for holes, were 0.5 eV too low on average. About a fifth of the library was added after this comparison: most of its magnets, ordered alloys and semimetals, every crystal of over 24 atoms, and those with Pr, Nd or a noble gas. Eleven electron barriers with those metals, seven of them Cr's, were then 0.77 eV off, or 0.43 without Cr on BN, which was 2.2 eV too low. Three more were stopped unfinished.", "properties": {"electron barrier": {"bar": "missed, with an error in a change of substrate of 0.63 eV, against a bar of 0.40 and 1.31 for predicting no change", "least_change_taken_as_resolved": "0.65 eV"}, "hole barrier": {"bar": "missed, with an error in a change of substrate of 0.80 eV, against a bar of 0.40 and 1.71 for predicting no change", "least_change_taken_as_resolved": "0.8 eV"}}, "failed": {"a barrier's change between two metals on one substrate": "an error of 0.44 eV, against a bar of 0.40 and 0.38 for predicting no change", "work of separation": "an error in a change of 1.04 J/m², against a bar of 0.45 and 0.54 for predicting no change"}}, "known_limit": "Against measurements of liquid metals on crystals with a gap, this method's works of separation did worse than predicting no change. They are those of ideal, clean faces, and can be many times the measured ones, above all on diamond, SiC and nitrides.", "warnings": ["HSE06 can miss a magnet's gap by over 1 eV. It makes those of iron(III)'s and chromium(III)'s oxides too wide, and those of manganese(II)'s compounds too narrow.", "Nothing tests how far the two crystals would react in time, or whether this interface could be grown. Other faces, endings or oxygen contents can give very different values."], "caution": "Some of these results are doubtful; see the notes after them.", "substrate": {"formula": "CoF2", "space_group": "P4_2/mnm", "lattice_lengths_A": [4.632, 4.632, 3.179], "face": "(101)", "cells_in_the_ending": 1, "outer_planes_before_relaxing": "F₂, Co₂ at 0.8 Å, F₂ at 1.6 Å, F₂ at 2.6 Å", "on_the_relaxed_bare_face": "each element's outermost atom lies at a depth of 0.0 Å for F and 0.8 Å for Co", "space_group_note": "The group is that without the spins. The cell was relaxed in a magnetic order of lower symmetry.", "hse06_gap_eV": 4.97, "r2scan_rvv10_gap_without_spin_orbit_coupling_eV": 1.71, "spin_orbit_coupling_included": false, "bare_ionisation_energy_eV": 7.57, "bare_electron_affinity_eV": 2.6}, "film": {"formula": "TiAl3", "space_group": "I4/mmm", "lattice_lengths_A": [3.816, 3.816, 8.548], "face": "(101)", "cells_in_the_ending": 1, "outer_planes_before_relaxing": "Al, Ti at 0.9 Å, Al at 1.7 Å, Al at 2.6 Å", "on_the_relaxed_bare_face": "each element's outermost atom lies at a depth of 0.0 Å for Al and 0.8 Å for Ti", "note": "The lattice lengths are the unstrained crystal's, and the bare levels the strained film's.", "bare_work_function_eV": 4.48}, "fit": "3 cells of TiAl₃(101) on 2 of CoF₂(101), with [13-1] along [1-1-1], in 52.0 Å² and 132 atoms; the film is strained by −1.1% and −1.8% in the plane and +0.9% along its normal", "values": {"electron_barrier_eV": 2.37, "hole_barrier_eV": 2.6, "work_of_separation_J_per_m2": 1.57, "shortest_distance_across_A": 1.81, "interface_dipole_eV": -0.49}, "standard_errors": {}, "definitions": {"electron_barrier_eV": "The substrate's conduction edge less the Fermi level.", "hole_barrier_eV": "The Fermi level less the substrate's valence edge.", "work_of_separation_J_per_m2": "The energy to part the interface into two relaxed slabs, with the film still strained.", "shortest_distance_across_A": "The shortest distance between an atom of the substrate and one of the film.", "interface_dipole_eV": "How far joining raises the film's levels against the substrate's, from where a common vacuum level puts them."}, "search": ["the learned potential PET-MAD, with D3's dispersion, relaxed 32 placings of 2 pairs of endings, and has a work of separation of 1.87 J/m² for this one", "CoF₂ ends, before relaxing and in one cell of its face, in F₂, Co₂ at 0.8 Å, F₂ at 1.6 Å, F₂ at 2.6 Å", "TiAl₃ ends, before relaxing and in one cell of its face, in Al, Ti at 0.9 Å, Al at 1.7 Å, Al at 2.6 Å", "the potential has no spin, and was given Zn in place of Co"], "other_endings": ["in the same DFT with TiAl₃ ending in Al, Al at 0.9 Å, Ti at 1.7 Å, Al at 2.6 Å, which ranks 0.64 J/m² behind: electron barrier 1.83 eV, hole barrier 3.13 eV, dipole −0.46 eV and work of separation 0.93 J/m², with a bare work function of 3.98 eV for TiAl₃ and Al–F nearest across (its joined cell's furthest atom, of F, moved 2.08 Å; less sure, for a rearranged joined cell and the start of a reaction or of mixing)"], "bonding": "shortest distance across 1.81 Å (Al–F, the film's atom first); contacts within 1.17 times their covalent radii and 0.7 Å of both atoms' shortest: Al–F 7.7 per nm² at 1.81–1.87 Å, Ti–F 9.6 per nm² at 2.15–2.39 Å, Al–Co 5.8 per nm² at 2.37–2.50 Å", "magnetism": ["bulk CoF₂ is antiferromagnetic, with 2.7 µB on Co, which came lowest from 7 collinear starts in VASP's r²SCAN before it was relaxed; longer and non-collinear orders weren't tried, and the real crystal's may differ", "in our DFT code's spheres, which differ from VASP's, its magnetic atoms nearest the interface have 2.0 to 2.5 µB on Co, against 2.5 µB on Co at the bare face; inside the slab they have 2.6 µB on Co", "CoF₂'s cells are counted as magnetic ones, and its slab's moments needn't cancel", "with spins started as in the bulk, the joined cell has 0.8 µB, and its parts 0.0"], "moments_of_the_structures_atoms_bohr_magnetons": [-0.0, 0.0, 2.52, -2.52, -0.02, 0.02, -0.03, 0.03, 2.58, -2.58, -0.02, 0.02, -0.02, 0.02, 2.58, -2.58, -0.02, 0.02, -0.02, 0.02, 2.58, -2.58, -0.02, 0.02, -0.02, 0.02, 2.58, -2.58, -0.02, 0.02, -0.02, 0.03, 2.58, -2.59, -0.01, 0.01, -0.03, 0.07, 2.47, -1.99, 0.04, 0.0, -0.0, 0.0, 2.52, -2.52, -0.02, 0.02, -0.03, 0.03, 2.58, -2.58, -0.02, 0.02, -0.02, 0.02, 2.58, -2.58, -0.02, 0.02, -0.02, 0.02, 2.58, -2.58, -0.02, 0.02, -0.02, 0.02, 2.58, -2.58, -0.02, 0.02, -0.02, 0.02, 2.58, -2.57, -0.02, 0.03, -0.02, 0.01, 2.04, -2.17, -0.0, -0.01, 0.0, 0.0, 0.01, -0.0, -0.0, -0.0, 0.01, -0.0, 0.0, 0.0, -0.02, -0.0, 0.0, 0.01, 0.27, 0.0, 0.0, -0.0, -0.0, 0.0, 0.0, 0.0, -0.0, -0.0, 0.0, -0.0, -0.0, 0.0, -0.01, -0.0, 0.04, 0.0, 0.0, 0.0, -0.01, 0.0, -0.0, 0.0, 0.0, -0.0, -0.0, -0.0, 0.01, -0.0, 0.0, -0.01, -0.14, -0.01], "structure": {"cell_A": [[4.632, 5.618, 0.0], [-4.632, 5.618, 0.0], [0.0, 0.0, 44.8]], "symbols": "F F Co Co F F F F Co Co F F F F Co Co F F F F Co Co F F F F Co Co F F F F Co Co F F F F Co Co F F F F Co Co F F F F Co Co F F F F Co Co F F F F Co Co F F F F Co Co F F F F Co Co F F F F Co Co F F Al Al Ti Al Al Al Ti Al Al Al Ti Al Al Al Ti Al Al Al Ti Al Al Al Ti Al Al Al Ti Al Al Al Ti Al Al Al Ti Al Al Al Ti Al Al Al Ti Al Al Al Ti Al", "substrate_atoms": 84, "positions_from_the_learned_potential_A": [[1.4, 3.86, 6.64], [-3.72, 6.67, 6.64], [0.14, 10.72, 7.44], [-2.46, 7.91, 7.44], [-1.41, 6.23, 8.12], [-0.91, 9.04, 8.12], [1.41, 2.14, 9.29], [0.9, 4.95, 9.29], [-0.03, 8.92, 10.0], [-2.28, 6.11, 10.0], [3.22, 4.48, 10.8], [-0.9, 7.29, 10.8], [-3.23, 6.04, 11.83], [0.91, 3.23, 11.83], [0.0, 7.2, 12.63], [2.32, 4.39, 12.63], [-1.41, 8.35, 13.42], [3.72, 5.55, 13.42], [1.41, 4.24, 14.45], [0.91, 1.43, 14.45], [-0.0, 11.01, 15.25], [-2.32, 8.21, 15.25], [-1.41, 6.56, 16.04], [-0.91, 9.36, 16.04], [1.41, 2.44, 17.07], [0.91, 5.25, 17.07], [0.0, 9.22, 17.87], [-2.32, 6.41, 17.87], [3.23, 4.76, 18.66], [-0.91, 7.57, 18.66], [-3.27, 6.22, 19.68], [0.94, 3.49, 19.7], [-0.03, 7.48, 20.47], [2.33, 4.67, 20.48], [-1.26, 8.81, 21.48], [-1.02, 5.91, 21.42], [1.3, 4.55, 22.27], [1.21, 1.72, 22.07], [-4.37, 5.82, 22.87], [2.31, 3.05, 23.18], [-2.7, 5.56, 24.24], [-0.17, 9.86, 24.19], [1.4, 9.48, 6.64], [0.91, 6.67, 6.64], [0.14, 5.1, 7.44], [2.17, 7.91, 7.44], [3.23, 6.23, 8.12], [-0.91, 3.42, 8.12], [1.41, 7.75, 9.29], [-3.73, 4.95, 9.29], [-0.03, 3.3, 10.0], [2.35, 6.11, 10.0], [-1.41, 4.48, 10.8], [-0.9, 1.67, 10.8], [1.41, 6.04, 11.83], [0.91, 8.85, 11.83], [-0.0, 1.58, 12.63], [-2.32, 4.39, 12.63], [-1.41, 2.74, 13.42], [-0.91, 5.55, 13.42], [-3.23, 4.24, 14.45], [0.91, 7.05, 14.45], [-0.0, 5.4, 15.25], [2.32, 8.21, 15.25], [3.23, 6.56, 16.04], [-0.91, 3.75, 16.04], [1.41, 8.06, 17.07], [-3.72, 5.25, 17.07], [-0.0, 3.6, 17.87], [2.32, 6.41, 17.87], [-1.41, 4.76, 18.66], [-0.91, 1.95, 18.66], [1.38, 6.27, 19.71], [0.96, 9.03, 19.66], [0.01, 1.87, 20.42], [-2.25, 4.59, 20.42], [-1.25, 3.07, 21.5], [3.61, 5.98, 21.42], [-3.32, 4.4, 22.08], [0.98, 7.31, 22.24], [-0.1, 5.77, 23.14], [2.3, 8.45, 23.16], [2.61, 5.87, 24.53], [-0.1, 1.81, 24.22], [2.0, 4.11, 38.16], [0.29, 2.24, 37.41], [-1.53, 4.11, 36.55], [1.16, 4.11, 35.64], [-0.75, 2.23, 34.78], [-2.68, 7.85, 33.91], [0.03, 4.11, 33.04], [2.73, 4.11, 32.16], [0.81, 2.23, 31.28], [-1.12, 4.1, 30.41], [1.57, 4.11, 29.55], [-0.35, 2.22, 28.67], [-2.24, 7.88, 27.83], [0.37, 4.11, 26.96], [-1.53, 6.03, 26.03], [1.25, 2.34, 25.35], [-2.64, 5.98, 38.16], [0.29, 9.73, 37.41], [3.1, 5.98, 36.55], [-3.47, 5.98, 35.64], [-0.75, 9.72, 34.78], [-2.68, 4.11, 33.91], [0.03, 0.36, 33.04], [-1.9, 5.98, 32.16], [0.81, 9.72, 31.28], [3.51, 5.98, 30.42], [-3.04, 5.97, 29.53], [-0.35, 9.73, 28.68], [-2.26, 4.09, 27.76], [-4.17, 5.96, 26.99], [-1.52, 2.14, 25.95], [-3.25, 4.01, 25.18], [2.0, 7.85, 38.16], [0.29, 5.98, 37.41], [-1.53, 7.85, 36.55], [1.16, 7.85, 35.64], [-0.75, 5.98, 34.78], [1.95, 5.98, 33.91], [0.03, 7.85, 33.04], [2.73, 7.85, 32.16], [0.81, 5.98, 31.28], [-1.12, 7.85, 30.42], [1.58, 7.85, 29.53], [-0.35, 5.99, 28.67], [2.36, 5.97, 27.82], [0.4, 7.88, 26.93], [3.11, 4.13, 25.96], [1.01, 5.96, 25.33]], "relaxed_positions_A": [[1.4, 3.86, 6.64], [-3.72, 6.67, 6.64], [0.14, 10.72, 7.44], [-2.46, 7.91, 7.44], [-1.41, 6.23, 8.12], [-0.91, 9.04, 8.12], [1.41, 2.14, 9.29], [0.9, 4.95, 9.29], [-0.03, 8.92, 10.0], [-2.28, 6.11, 10.0], [3.22, 4.48, 10.8], [-0.9, 7.29, 10.8], [-3.23, 6.04, 11.83], [0.91, 3.23, 11.83], [0.0, 7.2, 12.63], [2.32, 4.39, 12.63], [-1.41, 8.35, 13.42], [3.72, 5.55, 13.42], [1.41, 4.24, 14.45], [0.91, 1.43, 14.45], [0.0, 11.01, 15.25], [-2.32, 8.21, 15.25], [-1.41, 6.56, 16.04], [-0.91, 9.36, 16.04], [1.41, 2.44, 17.07], [0.91, 5.25, 17.07], [0.0, 9.22, 17.87], [-2.32, 6.41, 17.87], [3.23, 4.76, 18.66], [-0.91, 7.57, 18.66], [-3.3, 6.17, 19.63], [0.96, 3.45, 19.68], [-0.01, 7.41, 20.49], [2.29, 4.62, 20.6], [-1.25, 8.7, 21.4], [-0.98, 5.77, 21.27], [1.36, 4.42, 22.42], [1.3, 1.61, 22.07], [-4.36, 5.77, 22.88], [2.71, 2.74, 23.31], [-2.75, 5.42, 24.12], [-0.27, 9.74, 24.06], [1.4, 9.48, 6.64], [0.91, 6.67, 6.64], [0.14, 5.1, 7.44], [2.17, 7.91, 7.44], [3.23, 6.23, 8.12], [-0.91, 3.42, 8.12], [1.41, 7.75, 9.29], [-3.73, 4.95, 9.29], [-0.03, 3.3, 10.0], [2.35, 6.11, 10.0], [-1.41, 4.48, 10.8], [-0.9, 1.67, 10.8], [1.41, 6.04, 11.83], [0.91, 8.85, 11.83], [0.0, 1.58, 12.63], [-2.32, 4.39, 12.63], [-1.41, 2.74, 13.42], [-0.91, 5.55, 13.42], [-3.23, 4.24, 14.45], [0.91, 7.05, 14.45], [0.0, 5.4, 15.25], [2.32, 8.21, 15.25], [3.23, 6.56, 16.04], [-0.91, 3.75, 16.04], [1.41, 8.06, 17.07], [-3.72, 5.25, 17.07], [0.0, 3.6, 17.87], [2.32, 6.41, 17.87], [-1.41, 4.76, 18.66], [-0.91, 1.95, 18.66], [1.39, 6.22, 19.71], [0.99, 8.96, 19.62], [0.07, 1.83, 20.47], [-2.3, 4.54, 20.43], [-1.24, 3.02, 21.42], [3.63, 5.93, 21.39], [-3.38, 4.25, 22.06], [0.93, 7.17, 22.27], [-0.24, 5.6, 23.13], [2.33, 8.26, 23.08], [2.66, 5.88, 24.42], [-0.29, 2.03, 24.03], [1.95, 4.17, 38.11], [0.24, 2.3, 37.36], [-1.58, 4.17, 36.5], [1.11, 4.17, 35.59], [-0.81, 2.3, 34.73], [-2.73, 7.92, 33.86], [-0.02, 4.17, 32.98], [2.68, 4.17, 32.11], [0.75, 2.3, 31.23], [-1.16, 4.17, 30.33], [1.53, 4.17, 29.46], [-0.38, 2.3, 28.57], [-2.3, 7.94, 27.69], [0.38, 4.2, 26.81], [-1.56, 6.23, 25.72], [1.18, 2.45, 25.11], [-2.69, 6.05, 38.11], [0.24, 9.79, 37.36], [3.05, 6.05, 36.5], [-3.52, 6.04, 35.59], [-0.81, 9.79, 34.73], [-2.73, 4.17, 33.86], [-0.02, 0.43, 32.98], [-1.95, 6.04, 32.11], [0.75, 9.79, 31.23], [3.47, 6.05, 30.35], [-3.08, 6.03, 29.44], [-0.38, 9.8, 28.6], [-2.28, 4.18, 27.58], [-4.17, 6.02, 26.86], [-1.5, 2.15, 25.81], [-3.3, 3.91, 25.0], [1.95, 7.92, 38.11], [0.24, 6.05, 37.36], [-1.58, 7.92, 36.5], [1.11, 7.92, 35.59], [-0.81, 6.04, 34.73], [1.9, 6.04, 33.86], [-0.02, 7.92, 32.98], [2.68, 7.91, 32.11], [0.75, 6.04, 31.23], [-1.16, 7.91, 30.35], [1.55, 7.93, 29.43], [-0.39, 6.04, 28.58], [2.33, 6.02, 27.69], [0.41, 7.92, 26.88], [3.11, 4.17, 25.81], [0.99, 6.11, 25.09]], "largest_force_eV_per_A": 0.079}, "notes_on_the_results": {"warnings": ["CoF₂'s d shells can be filled in several ways of nearly equal energy, and no lower one was sought, in the bulk or in a slab. Its gap and the work are less sure for that.", "The joined cell has rearranged, moving an atom of F in CoF₂ by 2.0 Å, and another search could end elsewhere.", "The crystals have begun to react or mix, and the values include that. These atoms have lost at least half of their shortest bonds to their own crystal, and are bonded to the other: 2 F of CoF₂ (from Co to Al)."]}, "run_times": ["structure search with the learned potential PET-MAD and D3 (132 atoms): 563 s on 16 vCPUs (AMD EPYC).", "r²SCAN+rVV10 potentials and edges of a bulk crystal in our DFT code (6 atoms): 6 s on 16 vCPUs (AMD EPYC).", "HSE06 band edges of a bulk crystal in our DFT code (6 atoms): 8 s on 16 vCPUs (AMD EPYC).", "r²SCAN+rVV10 relaxation of a slab in our DFT code, 5 runs (48 to 132 atoms): 26 to 1,941 s each on 16 vCPUs (AMD EPYC, Intel Xeon).", "r²SCAN+rVV10 single point of a slab in our DFT code, 3 runs (84 to 132 atoms): 346 to 1,443 s each on 60 vCPUs (AMD EPYC, Intel Xeon).", "r²SCAN+rVV10 single point of a slab in our DFT code, 2 runs (48 atoms): 28 to 57 s each on 16 vCPUs (AMD EPYC)."]}